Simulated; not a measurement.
{"formula": "Ba2Cu3AlGe4", "space_group": "P-4m2", "property": "orbital make-up of the electronic states", "method": {"name": "r²SCAN, with Löwdin's projections of the states", "program": "our DFT code", "known_error": "In our tests on 61 crystals, our DFT code and VASP agreed within 0.05 eV on a centre and 1 point on a share nine times in ten, but another choice of orbitals often changes a share by 10 to 60% of itself, and typically moves a centre by 0.1 eV, or by 0.3 for an early metal's d and 0.7 for a metal's p."}, "notes": ["Our DFT code projects the states on free atoms' orbitals, made orthogonal by Löwdin's method, and our own script averages over energy, so counts and shares are approximate.", "A shell's centre is the mean energy of the middle 80% of its filled states, over all its element's atoms, and its marks are the means around their 10% and 90% points. Its count includes its share of the bonds, so a formally empty shell has one too.", "Energies are from the Fermi level, and states are counted down to −12 eV, or −17 for Ba 5p, Al 3p, Ge 4s and Ge 4p. A shell may have gaps between its marks, so its centre is a mean and needn't be a level. Weight in a distant band can pull a mark far out, and the centre too.", "Densities of states are of both spins, and are converged to about 5%, except beside narrow peaks and in dips. Those at the Fermi level are averaged over about 0.1 eV, so beside a steep edge they take in its tail.", "The rest of the states lies in shells that aren't named, such as most elements' outer s, or in no orbital, as between the atoms. Most metals' empty p shells aren't projected on, so their neighbours' counts and shares take in part of that weight.", "The empty d shell of Ba is projected on for the shares, and not for the counts.", "The d shell of Ba is wide enough to take in part of the neighbours' states, so its weight at the Fermi level can be too high.", "These states are calculated without spin–orbit coupling, which would split Ba 5p."], "values": {"filled_shells": {"Ba 5p": {"electrons_per_atom": 6.0, "centre_eV": -13.18, "lower_mark_eV": -13.5, "upper_mark_eV": -11.4}, "Cu 3d": {"electrons_per_atom": 9.7, "centre_eV": -3.06, "lower_mark_eV": -3.8, "upper_mark_eV": -2.1}, "Al 3p": {"electrons_per_atom": 2.2, "centre_eV": -4.25, "lower_mark_eV": -9.8, "upper_mark_eV": -1.1}, "Ge 4s": {"electrons_per_atom": 1.6, "centre_eV": -8.24, "lower_mark_eV": -10.4, "upper_mark_eV": -3.0}, "Ge 4p": {"electrons_per_atom": 3.4, "centre_eV": -2.6, "lower_mark_eV": -6.4, "upper_mark_eV": -0.5}}, "states_at_the_fermi_level_per_eV_per_atom": 0.39, "mean_states_per_eV_per_atom_in_ranges_from_the_fermi_level": {"−1.5 to 0 eV": 0.52, "−0.3 to 0 eV": 0.41, "0 to 0.3 eV": 0.33, "0 to 1.5 eV": 0.22}, "shares_at_the_fermi_level_percent": {"Ge 4p": 53, "Ba 5d": 19, "Cu 3d": 13, "Ge 4s": 3, "Al 3p": 2, "the rest": 9}, "states_at_the_fermi_level_per_eV_per_atom_of_its_element": {"Ba 5d": 0.37, "Cu 3d": 0.17, "Al 3p": 0.087, "Ge 4s": 0.034, "Ge 4p": 0.52}}, "structure": {"cell": {"a": 4.346, "c": 10.815}, "sites": [["Ba", "2g", 0, 0.5, 0.2551], ["Cu", "1a", 0, 0, 0], ["Cu", "2g", 0, 0.5, 0.6201], ["Al", "1b", 0.5, 0.5, 0], ["Ge", "1c", 0.5, 0.5, 0.5], ["Ge", "1d", 0, 0, 0.5], ["Ge", "2g", 0, 0.5, 0.8665]], "relaxed_in": "r²SCAN", "starting_structure": "a guess, made by putting other elements into a known structure and scaling its cell"}, "ground_state": {"method": "r²SCAN", "program": "our DFT code", "energy_above_hull_meV_per_atom": 93, "magnetic_order": "none"}, "notes_on_the_results": {"notes": ["Within 1.5 eV of the Fermi level the density of states, per eV and atom and averaged over about 0.1 eV, is highest (0.69) at −1.40 eV. Within 1.5 eV of the Fermi level it is lowest (0.12) at +1.35 eV."]}, "run_times": {"this_property": ["Our DFT code, r²SCAN single point with density of states, 2 runs (10 atoms, 256 k-points, 1,350-point k-mesh for the density of states): 35 to 36 s each on 16 vCPUs (AMD EPYC).", "Of these, the runs added for the analysis of the shells (methods run: r²SCAN) used 9.6 vCPU-minutes.", "Of these, the runs added for the analysis of the Fermi level (methods run: r²SCAN) used 9.3 vCPU-minutes.", "A calculation may also rest on runs that weren't added for it."]}}